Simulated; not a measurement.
{"formula": "YNi3Al2", "space_group": "P6/mmm", "property": "plasma frequency and Fermi velocity", "method": {"name": "r²SCAN", "program": "The DFT code and BoltzTraP2 26.3.1", "known_error": "In our tests on 28 metals, its plasma frequencies missed the measured ones by 13% in the median and were mostly too high, most of all in the magnets Fe and FeSn, at 1.7 and 2.6 times the measured."}, "notes": ["BoltzTraP2 interpolated the bands from 1152 irreducible k-points. The sums over the Fermi surface are at 300 K, without spin–orbit coupling. The plasma frequency is Drude's, unscreened. All electrons are taken to have one mean free path λ, which isn't calculated. Correlations that make electrons heavier are left out."], "caution": "Some of these results are doubtful; see the notes after them.", "structure": {"cell": {"a": 8.884, "c": 3.881}, "sites": [["Y", "1a", 0, 0, 0], ["Y", "2d", "1/3", "2/3", 0.5], ["Ni", "3f", 0.5, 0, 0], ["Ni", "6l", 0.1795, 0.359, 0], ["Al", "6k", 0.3168, 0, 0.5]], "relaxed_in": "r²SCAN", "starting_structure": "a guess, made by putting other elements into another crystal's structure, and relaxing or resizing it with learned potentials"}, "values": {"plasma_frequency_eV": 4.25, "rms_fermi_velocity_1e5_m_per_s": 4.55, "resistivity_times_mean_free_path_1e-16_ohm_m2": 14.3, "lowest_plasma_frequency_eV": 1.93, "highest_plasma_frequency_eV": 6.84, "resistivity_times_mean_free_path_along_best_axis_1e-16_ohm_m2": 6.02, "resistivity_times_mean_free_path_along_worst_axis_1e-16_ohm_m2": 45.3}, "ground_state": {"method": "r²SCAN", "program": "dft", "energy_above_hull_meV_per_atom": 0, "magnetic_order": "none"}, "notes_on_the_results": {"notes": ["The plasma frequency is 1.93 eV in the ab plane and 6.84 along c, with a root mean square of 4.25. On their own k-mesh, these sums have 0.49 states per eV and atom at the Fermi level.", "The resistivity times λ is 45.3 × 10⁻¹⁶ Ω m² in the ab plane and 6.02 along c, with a harmonic mean of 14.3.", "Its free electrons move almost only along one direction. Such a metal often opens a gap by a Peierls distortion, which needs a larger cell or less symmetry than the relaxation allows."]}, "run_times": {"this_property": ["r²SCAN single point with band energies, 10 runs (18 atoms, 250 k-points): from 16 s (bands at 320 k-points) to 67 s (bands at 576 k-points) on 16 vCPUs, summing to 6.2 min.", "BoltzTraP2, band interpolation and Boltzmann transport, 5 runs (18 atoms, 12 bands): from 3 s (42 irreducible k-points) to 18 s (1,152 irreducible k-points) on 4 vCPUs (AMD EPYC), summing to 38 s.", "Together these used 1.7 vCPU-hours."]}}